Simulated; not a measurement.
{"material": "amorphous Si₅₃Al₃₈Ti₉ oxynitride with 32% N", "family": "silicate, aluminate and oxynitride glasses", "design": {"Al": 38, "Mg": 0, "Sr": 0, "La": 0, "Y": 0, "Sc": 0, "Ta": 0, "Ti": 9, "nitrogen": 32}, "nominal_atomic_percent": {"Si": 20.7, "Al": 14.84, "Ti": 3.52, "O": 41.44, "N": 19.5}, "method": "One small cell of this glass, which a learned potential quenched from the melt. r²SCAN in the DFT code relaxed the atoms without spin, in a cell whose volume the potential had set, and HSE06 was run on the result. A gap lies between a cell's highest filled and lowest empty levels at Γ, so tail and defect states count. The formation energy is from the elements' crystals and O₂ and N₂ molecules, with no correction. The quench is many orders of magnitude faster than any real melt's, and the glass has no hydrogen or pores, so a deposited film may be denser or lighter. This composition may crystallise, unmix or lose nitrogen when it is really melted.", "check_against_measurements": "None of these values has been checked against measurements.", "atoms_in_the_cell": {"Al": 12, "N": 16, "O": 34, "Si": 17, "Ti": 3}, "shows_crystalline_order": false, "formation_energy_ev_per_atom": -2.329, "r2scan_gap_ev": 2.455, "hse06_gap_ev": 3.618, "relaxation": {"converged": true, "steps": 6, "energy_change_ev": -0.122, "largest_force_left_ev_per_angstrom": 0.033}, "structure_from_the_learned_potential": {"cubic_cell_side_angstrom": 10.059, "positions_angstrom": {"Al": [[4.818, 5.803, 9.235], [4.676, 8.754, 7.957], [4.867, 8.065, 1.17], [3.523, 3.148, 3.174], [7.182, 3.782, 9.578], [4.393, 0.171, 3.081], [6.273, 2.334, 2.356], [1.125, 4.324, 3.534], [9.1, 3.631, 5.344], [1.931, 4.384, 0.334], [7.546, 8.105, 6.181], [5.515, 0.256, 5.582]], "N": [[9.8, 3.532, 7.01], [6.604, 8.795, 1.192], [6.181, 4.811, 8.495], [9.133, 8.996, 6.685], [2.452, 4.641, 7.004], [0.909, 8.494, 4.062], [1.823, 3.319, 1.913], [8.184, 9.569, 9.39], [0.8, 8.607, 9.054], [1.506, 3.169, 9.055], [7.868, 1.502, 2.055], [8.967, 0.296, 4.217], [9.036, 8.594, 1.942], [5.054, 4.671, 5.884], [5.747, 1.854, 6.466], [5.364, 6.409, 0.806]], "O": [[7.418, 3.545, 5.065], [1.542, 5.931, 2.877], [5.264, 2.685, 3.877], [4.822, 6.882, 7.804], [4.141, 2.692, 8.532], [6.631, 2.144, 9.189], [0.268, 6.241, 7.632], [8.802, 6.989, 9.795], [7.599, 8.037, 4.417], [3.123, 6.493, 5.009], [9.775, 2.952, 3.768], [3.081, 1.386, 2.794], [9.921, 1.149, 8.309], [7.221, 6.448, 6.525], [5.999, 0.093, 3.899], [1.678, 8.557, 1.557], [4.264, 4.674, 2.747], [1.232, 5.966, 0.005], [0.292, 4.994, 5.129], [3.739, 4.659, 0.148], [2.188, 0.684, 0.346], [5.975, 8.955, 6.584], [3.808, 0.254, 4.956], [3.244, 9.466, 7.268], [8.89, 3.426, 9.58], [3.993, 8.516, 2.684], [5.269, 1.069, 1.6], [0.552, 0.813, 2.316], [5.349, 0.216, 8.772], [6.218, 3.802, 1.212], [2.688, 1.99, 6.666], [1.183, 0.315, 5.783], [3.65, 8.519, 9.841], [2.657, 3.887, 4.515]], "Si": [[4.945, 4.925, 1.364], [5.882, 3.208, 5.397], [5.413, 1.767, 8.14], [0.291, 6.894, 9.15], [1.903, 1.633, 1.648], [2.711, 0.456, 6.188], [9.197, 1.531, 3.094], [5.965, 5.651, 7.065], [2.696, 3.1, 7.85], [0.446, 9.06, 2.52], [10.019, 9.471, 5.265], [9.531, 9.621, 8.283], [8.184, 8.318, 0.503], [2.103, 9.112, 0.032], [9.972, 2.777, 8.532], [3.372, 4.988, 5.594], [0.726, 4.923, 6.786]], "Ti": [[6.767, 0.484, 0.284], [7.597, 9.269, 3.187], [2.38, 7.34, 3.53]]}}, "structure_relaxed_by_dft": {"cubic_cell_side_angstrom": 10.059, "positions_angstrom": {"Al": [[4.836, 5.812, 9.242], [4.643, 8.746, 7.958], [4.886, 8.063, 1.192], [3.524, 3.152, 3.166], [7.184, 3.773, 9.576], [4.401, 0.165, 3.085], [6.283, 2.324, 2.348], [1.126, 4.329, 3.543], [9.091, 3.641, 5.35], [1.948, 4.396, 0.32], [7.535, 8.102, 6.201], [5.509, 0.232, 5.577]], "N": [[9.776, 3.55, 7.019], [6.609, 8.803, 1.158], [6.195, 4.825, 8.498], [9.115, 9.001, 6.706], [2.442, 4.646, 7.002], [0.89, 8.499, 4.061], [1.847, 3.332, 1.91], [8.219, 9.595, 9.409], [0.799, 8.621, 9.057], [1.506, 3.18, 9.05], [7.87, 1.485, 2.05], [8.979, 0.313, 4.208], [9.013, 8.589, 1.939], [5.048, 4.665, 5.885], [5.738, 1.836, 6.453], [5.386, 6.411, 0.813]], "O": [[7.409, 3.526, 5.055], [1.585, 5.935, 2.881], [5.261, 2.68, 3.87], [4.812, 6.874, 7.809], [4.143, 2.698, 8.507], [6.635, 2.135, 9.167], [0.261, 6.249, 7.629], [8.799, 6.989, 9.765], [7.68, 8.085, 4.444], [3.102, 6.495, 5.02], [9.78, 2.972, 3.752], [3.073, 1.388, 2.819], [9.941, 1.166, 8.304], [7.204, 6.439, 6.509], [5.997, 0.059, 3.907], [1.671, 8.552, 1.563], [4.265, 4.674, 2.74], [1.237, 5.975, 10.052], [0.285, 5.009, 5.123], [3.75, 4.672, 0.144], [2.216, 0.68, 0.359], [5.957, 8.935, 6.595], [3.789, 0.223, 4.969], [3.211, 9.47, 7.293], [8.893, 3.426, 9.599], [3.995, 8.508, 2.681], [5.272, 1.057, 1.614], [0.545, 0.818, 2.287], [5.343, 0.204, 8.759], [6.222, 3.804, 1.213], [2.67, 1.99, 6.654], [1.157, 0.308, 5.793], [3.648, 8.501, 9.847], [2.657, 3.885, 4.512]], "Si": [[4.954, 4.927, 1.364], [5.87, 3.195, 5.391], [5.411, 1.758, 8.134], [0.29, 6.899, 9.142], [1.912, 1.63, 1.654], [2.69, 0.449, 6.191], [9.208, 1.542, 3.067], [5.957, 5.654, 7.074], [2.695, 3.093, 7.841], [0.423, 9.031, 2.505], [10.001, 9.448, 5.271], [9.55, 9.649, 8.286], [8.18, 8.307, 0.498], [2.105, 9.105, 0.04], [9.966, 2.795, 8.542], [3.37, 4.979, 5.601], [0.711, 4.927, 6.791]], "Ti": [[6.794, 0.479, 0.268], [7.618, 9.295, 3.194], [2.388, 7.346, 3.556]]}}, "run_times": ["a learned potential's quench at 7 K/ps in LAMMPS, 4 melts to a run, 4 runs (402 atoms): 6,237 to 6,321 s each on 4 vCPUs (AMD EPYC).", "a learned potential's quench of 6 small cells in LAMMPS (82 atoms): 353 s on 4 vCPUs (AMD EPYC).", "r²SCAN relaxation, 6 runs (82 atoms): 36 to 46 s each on 16 vCPUs (AMD EPYC, Intel Xeon).", "r²SCAN single point, 6 runs (82 atoms): 7 to 11 s each on 16 vCPUs (AMD EPYC).", "HSE06 single point, 6 runs (82 atoms): 12 to 40 s each on 16 vCPUs (AMD EPYC)."]}